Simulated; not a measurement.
{"reaction": "Sc(NH2)Cl2 + NH3 → Sc(NH2)2Cl + HCl", "what": "Protolysis in the gas: the NH2 of NH3 takes the place of Cl on Sc, and that leaves with its H.", "about": "One reaction of two uncharged molecules in the gas. The first is a precursor for atomic layer or chemical vapour deposition, a fragment of one or the product of its earlier exchanges, and the other a co-reactant, etchant, by-product or radical that it may meet. Such reactions run where doses overlap, and are only analogues of those on a surface. The reaction was listed by rule, so the same pair may react faster in another way, and its molecules may never have been made. Each is taken as a monomer, though some, such as BH3 and many of Al's, dimerise. Formulas show which atoms are joined, and no multiple bonds.", "method": {"program": "PySCF 2.15.1, in Gaussian basis sets with density fitting. Elements beyond Kr have scalar-relativistic core potentials, and lighter ones no relativity.", "search": "The learned potential OrbMol-v2 searched each molecule's shapes, conformers and spins. It sought the path from random guesses with the bonds half made, and by drawing the free molecules together, and followed each saddle down on both sides. Isomers of one complex are taken to interconvert freely.", "structures": "The lowest few forms of each molecule and the lowest path's saddles were relaxed in ωB97X-D3(BJ), in def2-TZVP with def2-SVP on C and H. So were that path's intermediates, and the reactants' complex and the deepest one where the potential binds them by over 34 kJ/mol, in one whole spin. That functional also gave the harmonic vibrations (by finite differences), the dipoles, the Mayer bond orders and the Hirshfeld charges, whose free atoms are spherical, spin-restricted Hartree–Fock ones.", "energies": "Single points on those structures in def2-TZVPD, with no counterpoise correction. ωB97M-V is the main method, and each molecule has the spin that is lowest in it. Open shells are unrestricted, and so is a singlet saddle, pair's complex or molecule with a partly filled d shell, where ωB97X-D3(BJ) finds that lower. Those states were tested for stability only in that functional, from which the others start. The d⁰ molecules of Cr, Ru and Os were tested too, unless a doubt says otherwise, but are taken as open shells only where all four functionals prefer that by 8 kJ/mol or more, since exact exchange favours it. Other singlet molecules are restricted and untested. r²SCAN has no exact exchange, and usually puts barriers too low. Spin–orbit coupling is left out, but for the levels of free O, OH and halogen atoms, which are from separate first-order PBE0 runs in our DFT code.", "CCSD(T)": "On restricted Hartree–Fock orbitals with a frozen core, in def2-TZVPP, plus MP2's change on going to def2-QZVPP. It isn't extrapolated to a complete basis. Transition metals' outer s and p shells, and the d shells of Ga to Br and In to I, are correlated in these valence bases with no counterpoise correction, which overbinds their saddles and complexes (by up to 26 kJ/mol, or 39%, in a few tests in MP2).", "thermal_terms": "Ideal gases at 1 bar, of rigid rotors with unscaled harmonic vibrations, each in one conformer. The entropy of modes under about 100 cm⁻¹ is damped by Grimme's formula. All the methods share these terms.", "rates": "Transition-state theory from the free reactants over each saddle, with Eckart's tunnelling. That is in series with their meeting, as hard spheres 5 Å across, and with the products' parting, by detailed balance with such a meeting (or for a single product, with its falling apart at kT/h). They're forward rates, in the limit of high pressure, with any complex in a steady state. An error of 10 kJ/mol changes one eightfold at 300 °C. The shared entropies' error can be tenfold too, and isn't in the spread."}, "known_errors": ["Against measurements on small molecules, ωB97M-V missed three of our five marks. Its reaction enthalpies are off by 7 kJ/mol on average (8%) in 27 cases with no transition metal, which passed, and by 20 (24%) in 14 with one, which missed. Its 16 rates of abstraction are off threefold on average, which passed. Its 12 other rates are off twentyfold, and their changes between like cases by 106%, which missed. The worst are its only two of transition metals: Ti(NMe2)4 with NH3 is ten million times too slow, for no known reason, and Fe(CO)4 with H2, which changes spin, 20,000 times too fast. Its 20 activation energies are off by 7 kJ/mol (42%), which missed. In that order CCSD(T), which lacks that Ti case, is off by 6%, 16%, elevenfold, eightfold and 21%. Four more cases have no calculated rate. Nearly all the rates are of silanes and germanes, and none is of Mo, W, Ru, Rh or Ir, nor of an exchange between centres, a silylation, an addition to an oxo or a transfer of O.", "In 47 random cases with a rate, most of them small, a separate search from other random starts gave one over ten times higher in 1 (2%), by 300,000 times, and over ten times lower in 2.", "DFT refines only the potential's lowest saddle for a stage, unless that fails. "], "molecules": {"Sc(NH2)Cl2": {"spin": "singlet", "reacting_bonds": ["Sc–Cl 2.30 Å, order 1.01"], "charges_e": ["Sc +0.72"], "dipole_D": 2.86, "symmetry_number": 2}, "NH3": {"spin": "singlet", "reacting_bonds": ["H–N 1.01 Å, order 1.00"], "dipole_D": 1.7, "symmetry_number": 3}, "Sc(NH2)2Cl": {"spin": "singlet", "reacting_bonds": ["Sc–N 1.97 Å, order 1.04"], "charges_e": ["Sc +0.74"], "dipole_D": 3.25, "symmetry_number": 2}, "HCl": {"spin": "singlet", "reacting_bonds": ["H–Cl 1.28 Å, order 0.99"], "dipole_D": 1.26, "symmetry_number": 1}}, "reaction_enthalpy_at_298_K_kJ_mol": {"ωB97M-V": 105.7, "PW6B95-D3(BJ)": 109.6, "PBE0-D3(BJ)": 109.0, "r²SCAN-D4": 110.3, "CCSD(T)": 106.1, "range": "4.6 kJ/mol, 4% of their mean size", "signs": "agree"}, "of_which_zero_point_kJ_mol": -11.8, "reaction_entropy_at_298_K_J_mol_K": -0.4, "ωB97M-V_reaction_free_energy_at_1_bar_kJ_mol": {"100 °C": 105.7, "200 °C": 105.1, "300 °C": 104.3, "400 °C": 103.3}, "paths": [{"whole_spin": "singlet", "tries": 72, "path": "The lowest found. A lower one may exist.", "stages": [{"no_barrier": "On the potential the free products can fall together into the reactants' complex with no barrier. ωB97X-D3(BJ) single points at 21 places on that approach, from +0 to -276 kJ/mol over those molecules in their lowest spins, show none over 4 kJ/mol, though one between two of them wouldn't show, and that functional and basis tend to bind more than ωB97M-V does."}], "lowest_complexes_found": [{"what": "the reactants' complex", "enthalpy_over_the_free_reactants_at_298_K_kJ_mol": {"ωB97M-V": -133.8, "PW6B95-D3(BJ)": -128.5, "PBE0-D3(BJ)": -133.3, "r²SCAN-D4": -132.7, "range": "5.3 kJ/mol, 4% of their mean size", "signs": "agree"}, "entropy_at_298_K_J_mol_K": -128.1, "parting": ["Sc–Cl 2.33 Å, order 0.96", "H–N 1.02 Å, order 0.96"], "forming": ["Sc–N 2.28 Å, order 0.39", "H–Cl 3.18 Å, order 0.00"], "charge_on_the_first_reactants_atoms_e": -0.29}]}], "rates": {"no_saddle": "The methods enter only by the reaction's free energy, so their agreement says nothing of the rate's error.", "°C": [100, 200, 300, 400], "log10_rate_constant_cm3_per_molecule_and_s": {"ωB97M-V": [-24.2, -20.9, -18.8, -17.3], "PW6B95-D3(BJ)": [-24.7, -21.4, -19.1, -17.6], "PBE0-D3(BJ)": [-24.6, -21.3, -19.1, -17.5], "r²SCAN-D4": [-24.8, -21.4, -19.2, -17.6], "CCSD(T)": [-24.2, -21.0, -18.8, -17.3], "range": [0.6, 0.5, 0.4, 0.3]}, "ωB97M-V_log10_chance_per_collision": [-14.9, -11.7, -9.6, -8.1], "ωB97M-V_limited_at_300_°C_by": "the products' parting, so this is only a ceiling, and the need to line up can make the real rate far lower"}, "doubts": ["Some of these results are doubtful; see the notes after them."], "notes_on_the_results": {"doubts": ["At 100 °C and 1 bar a complex's free energy in ωB97M-V is 85 kJ/mol under both the free reactants' and the products'. So once collisions have cooled it the pair can be held there, and the products may come far more slowly than this rate, which counts only free reactants."]}, "run_times": ["search over shapes, conformers and spins, with the learned potential OrbMol-v2, 4 runs (2 to 8 atoms): 10 to 22 s each on 4 vCPUs (AMD EPYC).", "ωB97X-D3(BJ) relaxations and vibrations, and single points in four functionals, in PySCF, 2 runs (6 to 8 atoms): 86 to 234 s each on 8 vCPUs (AMD EPYC).", "ωB97X-D3(BJ) relaxations and vibrations, and single points in four functionals, in PySCF, 2 runs (2 to 4 atoms): 8 to 16 s each on 4 vCPUs (AMD EPYC).", "search for a reaction's path, with the learned potential OrbMol-v2 (10 atoms): 140 s on 16 vCPUs (Intel Xeon).", "ωB97X-D3(BJ) single points along a path, in PySCF (10 atoms): 194 s on 8 vCPUs (AMD EPYC).", "ωB97X-D3(BJ) relaxation of a complex, its vibrations, and single points in four functionals, in PySCF (10 atoms): 331 s on 8 vCPUs (AMD EPYC).", "CCSD(T) in a triple-zeta basis, and MP2 in that and a quadruple-zeta one, in PySCF, 2 runs (6 to 8 atoms): 293 to 323 s each on 8 vCPUs (AMD EPYC).", "CCSD(T) in a triple-zeta basis, and MP2 in that and a quadruple-zeta one, in PySCF, 2 runs (2 to 4 atoms): 4 to 8 s each on 4 vCPUs (AMD EPYC)."]}